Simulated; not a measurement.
{"series": "Adsorption of aldehydes and ketones on α-cristobalite SiO₂(101) with 2.4 OSiMe₃ and 2.4 OH per nm²", "what_changes": "the groups on the carbonyl", "about": "These values are gathered from the members' own records, and the series may have further members that aren't given here. A pair of members is compared in the methods that have both. The methods disagree on it if two put it in opposite orders, each by more than any stated margin, and it's otherwise too close to tell if one is within that margin. Signs are counted likewise. A percentage is null where the mean size is within the margin. Agreement between methods doesn't show that they're right.", "quantities": [{"quantity": "adsorption energy, in eV", "methods_and_checks": ["Plane-wave PAW DFT, with one adsorbate in a periodic slab's cell. A learned potential proposed the poses, r²SCAN+rVV10 relaxed the best, and the other functionals took its lowest structure, which they relaxed again on metals and left as it was elsewhere, so another form may be lower in them. Each value is for the lowest structure found in which the adsorbate stays whole, counted from the clean slab and the free adsorbate, and is negative for binding. A member that reacted in every start, or in effect in its lowest structure, is missing. Reactions weren't searched for and no barrier was calculated, so a member with no remark on a lower product may be only metastable too. Members can also differ in their cell, as each one's coverage shows, and unlike surfaces in their slab's thickness and in how fully they're ended."], "members": [{"member": "HCHO", "note": "0.6 per nm²; hydrogen-bonded, reaching below the outermost atoms; the search also met a lower product of a reaction, at -2.40 eV in r²SCAN+rVV10; its class is unchecked against measurements; its own record has a doubt", "r²SCAN+rVV10": -0.6, "rev-vdW-DF2": -0.54, "RPBE-D3": -0.47, "HSE06-D3": -0.57, "ωB97M-V": -0.6}, {"member": "MeCHO", "note": "0.6 per nm²; hydrogen-bonded, reaching below the outermost atoms; the search also met a lower product of a reaction, at -1.96 eV in r²SCAN+rVV10; its class is unchecked against measurements; its own record has a doubt", "r²SCAN+rVV10": -0.69, "rev-vdW-DF2": -0.63, "RPBE-D3": -0.56, "HSE06-D3": -0.67, "ωB97M-V": -0.71}, {"member": "acetone", "note": "0.6 per nm²; hydrogen-bonded, reaching below the outermost atoms; the search also met a lower product of a reaction, at -1.80 eV in r²SCAN+rVV10; its class is unchecked against measurements; its own record has a doubt", "r²SCAN+rVV10": -0.68, "rev-vdW-DF2": -0.6, "RPBE-D3": -0.53, "HSE06-D3": -0.62, "ωB97M-V": -0.7}, {"member": "butanal", "note": "0.6 per nm²; hydrogen-bonded, reaching below the outermost atoms; the search also met a lower product of a reaction, at -1.93 eV in r²SCAN+rVV10; its class is unchecked against measurements; its own record has a doubt", "r²SCAN+rVV10": -0.74, "rev-vdW-DF2": -0.69, "RPBE-D3": -0.64, "HSE06-D3": -0.74, "ωB97M-V": -0.8}, {"member": "benzaldehyde", "note": "0.6 per nm²; hydrogen-bonded, reaching below the outermost atoms; the search also met a lower product of a reaction, at -2.06 eV in r²SCAN+rVV10; its class is unchecked against measurements; its own record has a doubt", "r²SCAN+rVV10": -0.8, "rev-vdW-DF2": -0.74, "RPBE-D3": -0.69, "HSE06-D3": -0.81, "ωB97M-V": -0.84}], "agreement": {"margin": 0.05, "all methods": {"on_each_member's_sign": {"agree": 5, "disagree": 0}, "on_each_pair's_order": {"agree": 6, "disagree": 0, "too_close_to_tell": 4}}, "rev-vdW-DF2 against r²SCAN+rVV10": {"on_each_member's_sign": {"agree": 5, "disagree": 0}, "on_each_pair's_order": {"agree": 7, "disagree": 0, "too_close_to_tell": 3}, "mean_difference": 0.062, "mean_absolute_difference_as_percent_of_the_mean_size": 8.8, "mean_absolute_difference_in_changes_between_members_as_percent_of_their_mean_size": 13.0}, "RPBE-D3 against r²SCAN+rVV10": {"on_each_member's_sign": {"agree": 5, "disagree": 0}, "on_each_pair's_order": {"agree": 7, "disagree": 0, "too_close_to_tell": 3}, "mean_difference": 0.124, "mean_absolute_difference_as_percent_of_the_mean_size": 17.7, "mean_absolute_difference_in_changes_between_members_as_percent_of_their_mean_size": 26.1}, "HSE06-D3 against r²SCAN+rVV10": {"on_each_member's_sign": {"agree": 5, "disagree": 0}, "on_each_pair's_order": {"agree": 7, "disagree": 0, "too_close_to_tell": 3}, "mean_difference": 0.02, "mean_absolute_difference_as_percent_of_the_mean_size": 3.4, "mean_absolute_difference_in_changes_between_members_as_percent_of_their_mean_size": 37.0}, "ωB97M-V against r²SCAN+rVV10": {"on_each_member's_sign": {"agree": 5, "disagree": 0}, "on_each_pair's_order": {"agree": 7, "disagree": 0, "too_close_to_tell": 3}, "mean_difference": -0.028, "mean_absolute_difference_as_percent_of_the_mean_size": 4.0, "mean_absolute_difference_in_changes_between_members_as_percent_of_their_mean_size": 30.4}}}]}